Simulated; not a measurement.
{"formula": "CuGaHfSe3", "space_group": "Cmcm", "property": "elastic stiffness", "method": {"name": "r²SCAN, from the stresses under small strains with the atoms relaxed, at 0 K", "program": "dft", "known_error": "In our tests of r²SCAN on semiconductors and insulators without moments, the bulk modulus was typically 6% from the measured one (167 crystals), and the shear modulus 4%, mostly too high (57)."}, "notes": ["The values leave out spin–orbit coupling.", "The remaining notes are on the crystal's structure and ground state.", "r²SCAN puts Cu's and Ag's filled d levels too high, so such a compound's gap is typically 0.6 to 1.1 eV too narrow, and can close."], "caution": "Some of these results are doubtful; see the notes after them.", "values": {"bulk_modulus_GPa": null, "shear_modulus_GPa": null, "young_modulus_GPa": null, "poisson_ratio": null, "elastically_stable": null, "elastic_constants_GPa": null, "density_g_per_cm3": 6.92}, "structure": {"cell": {"a": 3.813, "b": 13.727, "c": 10.059}, "sites": [["Ga", "4c", 0, 0.2505, 0.25], ["Cu", "4c", 0, 0.5354, 0.25], ["Hf", "4a", 0, 0, 0], ["Se", "4c", 0, 0.9245, 0.25], ["Se", "8f", 0, 0.3669, 0.5531]], "relaxed_in": "r²SCAN", "starting_structure": "a guess, made by putting other elements into a known structure and scaling its cell"}, "ground_state": {"method": "r²SCAN", "program": "dft", "energy_above_hull_meV_per_atom": 157, "magnetic_order": "none"}, "notes_on_the_results": {"notes": ["A strain of about 1% moves atoms by up to 0.32 Å, too far for the stresses to be taken as linear in it, so there are no reliable elastic constants. The crystal is very soft along that motion, or unstable. Atoms of the site Ga move furthest, one of them roughly along a, under the strain ε₃ = +1%, ε₆ = −1.5% (x along a and y in the plane of a and b).", "A linear fit to the stresses all the same gives, in GPa, C₁₁ = 108, C₁₂ = 23.9, C₁₃ = 13.6, C₂₂ = 55.6, C₂₃ = 16.2, C₃₃ = 122, C₄₄ = −0.8, C₅₅ = 29.7, C₆₆ = 8.6 (atoms relaxed under strains of about 1%, x along a and y in the plane of a and b). By those the crystal would be mechanically unstable, but such a fit can't show that it is. These numbers may be far off, and don't count as results."]}, "run_times": {"this_property": ["r²SCAN relaxation in a fixed cell for the elastic constants, 6 runs (12 atoms, 180 k-points): from 17 s (4 steps) to 41 s (7 steps) on 16 vCPUs (AMD EPYC), summing to 2.9 min."]}}